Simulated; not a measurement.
{"material": "P2₁/c HfO₂(10-1) on P-3m1 CaMg₂As₂(10-11)", "family": "junctions of semiconductors and insulators", "design": {"substrate": "CaMg2As2", "film": "HfO2", "fit": 1}, "method": "One abrupt interface between two stoichiometric slabs in vacuum, at 0 K, with the film strained to the substrate. Indices are on the axes of each space group's standard setting. Each crystal was relaxed beforehand in r²SCAN+rVV10 in VASP. The learned potential PET-MAD ranked its faces and endings, and with D3 chose the arrangement, and but for magnetic metals and some other magnets set the film's thinning and inner displacements and each slab's far face, which DFT holds as they are. r²SCAN+rVV10 in our DFT code (PAW, 480 eV, dipole correction) relaxed up to 6 Å on each side of the interface, and the same atoms of each slab alone, for up to three pairs of endings. The values are those of the pair with the highest work of separation less the cost of its two cuts, which is the potential's less what the bare slabs gain in DFT. Band edges are those of the unstrained bulk crystals in HSE06, plus any spin–orbit shift from r²SCAN in VASP, lined up by the atoms' potentials in each slab's middle, and followed to the interface along any field there.", "check_against_measurements": {"summary": "The valence offsets were compared with published measurements on 103 pairs, whatever face was measured, and the conduction offsets on 40, many of them derived from measured gaps. They were 0.91 and 0.93 eV off (root mean square). Half of the valence offsets were within 0.38 eV, but 19 missed by over 1 eV, and the worst by 3.9 eV. Sorted afterwards, those with a face that is said to be made neutral by a partly filled plane, or with a warning of a field, did no better than predicting no change, and those with a gap of over 6 eV were about 1.2 eV off. The work and the dipole are unchecked. About a fifth of the library was added after this comparison: most of its magnets, ordered alloys and semimetals, every crystal of over 24 atoms, and those with Pr, Nd or a noble gas.", "properties": {"valence offset": {"bar": "missed, with a mean error in a change of 0.92 eV, against a bar of 0.35 and 1.76 for predicting no change", "least_change_taken_as_resolved": "0.95 eV"}, "conduction offset": {"bar": "missed, with a mean error in a change of 0.70 eV, against a bar of 0.35 and 1.42 for predicting no change", "least_change_taken_as_resolved": "0.95 eV"}}}, "warnings": ["Nothing tests how far the two crystals would react in time, or whether this interface could be grown. Other faces, endings or oxygen contents can give very different values."], "caution": "Some of these results are doubtful; see the notes after them.", "substrate": {"formula": "CaMg2As2", "space_group": "P-3m1", "lattice_lengths_A": [4.335, 4.335, 7.099], "face": "(10-11)", "cells_in_the_ending": 1, "outer_planes_before_relaxing": "Mg, CaAs at 0.9 Å, As at 1.3 Å, Mg at 2.0 Å", "on_the_relaxed_bare_face": "each element's outermost atom lies at a depth of 0.0 Å for Mg, 0.4 Å for As and 0.8 Å for Ca", "hse06_gap_eV": 1.84, "r2scan_rvv10_gap_without_spin_orbit_coupling_eV": 1.64, "spin_orbit_coupling_included": true, "bare_ionisation_energy_eV": 4.03, "bare_electron_affinity_eV": 2.19}, "film": {"formula": "HfO2", "space_group": "P2_1/c", "lattice_lengths_A": [5.093, 5.17, 5.267], "face": "(10-1)", "cells_in_the_ending": 1, "outer_planes_before_relaxing": "O, HfO at 0.7 Å, HfO at 1.1 Å, O₂ at 1.9 Å (the cut goes through a plane of O₂, and leaves it partly filled, with O)", "on_the_relaxed_bare_face": "each element's outermost atom lies at a depth of 0.0 Å for O and 1.0 Å for Hf", "note": "The lattice lengths are the unstrained crystal's, and the bare levels the strained film's.", "hse06_gap_eV": 5.67, "r2scan_rvv10_gap_without_spin_orbit_coupling_eV": 4.57, "spin_orbit_coupling_included": true, "bare_ionisation_energy_eV": 7.62, "bare_electron_affinity_eV": 1.95}, "fit": "2 cells of HfO₂(10-1) on 2 of CaMg₂As₂(10-11), with [1-11] along [2-1-1-3], in 69.6 Å² and 180 atoms; the film is strained by +2.5% and −1.9% in the plane and −0.2% along its normal", "values": {"valence_offset_eV": -3.11, "conduction_offset_eV": 0.71, "work_of_separation_J_per_m2": 1.34, "shortest_distance_across_A": 1.89, "interface_dipole_eV": 0.47, "alignment": "straddling (type I), with the lower conduction edge in CaMg₂As₂ and the higher valence edge in CaMg₂As₂"}, "standard_errors": {}, "definitions": {"valence_offset_eV": "The film's valence edge less the substrate's.", "conduction_offset_eV": "The film's conduction edge less the substrate's.", "work_of_separation_J_per_m2": "The energy to part the interface into two relaxed slabs, with the film still strained.", "shortest_distance_across_A": "The shortest distance between an atom of the substrate and one of the film.", "interface_dipole_eV": "How far joining raises the film's levels against the substrate's, from where a common vacuum level puts them."}, "search": ["the learned potential PET-MAD, with D3's dispersion, relaxed 32 placings, and has a work of separation of 1.38 J/m² for this one", "CaMg₂As₂ ends, before relaxing and in one cell of its face, in Mg, CaAs at 0.9 Å, As at 1.3 Å, Mg at 2.0 Å", "HfO₂ ends, before relaxing and in one cell of its face, in O, HfO at 0.7 Å, HfO at 1.1 Å, O₂ at 1.9 Å (the cut goes through a plane of O₂, and leaves it partly filled, with O)"], "other_endings": [], "bonding": "shortest distance across 1.89 Å (O–Mg, the film's atom first); contacts within 1.17 times their covalent radii and 0.7 Å of both atoms' shortest: O–Mg 4.3 per nm² at 1.89–2.14 Å, O–Ca 1.4 per nm² at 2.23 Å, Hf–As 4.3 per nm² at 2.84–3.29 Å", "structure": {"cell_A": [[2.168, 8.031, 0.0], [-8.671, 0.0, 0.0], [0.0, 0.0, 53.76]], "symbols": "Mg As Ca As Mg Mg As Ca As Mg Mg As Ca As Mg Mg As Ca As Mg Mg As Ca As Mg Mg As Ca As Mg Mg As Ca As Mg Mg As Ca As Mg Mg As Ca As Mg Mg As Ca As Mg Mg As Ca As Mg Mg As Ca As Mg O Hf O O Hf O O Hf O O Hf O O Hf O O Hf O O Hf O O Hf O O Hf O O Hf O O Hf O O Hf O O Hf O O Hf O O Hf O O Hf O O Hf O O Hf O O Hf O O Hf O O Hf O O Hf O O Hf O O Hf O O Hf O O Hf O O Hf O O Hf O O Hf O O Hf O O Hf O O Hf O O Hf O O Hf O O Hf O O Hf O O Hf O O Hf O O Hf O O Hf O", "substrate_atoms": 60, "positions_from_the_learned_potential_A": [[-2.17, 3.81, 7.29], [-4.34, 5.14, 7.73], [-2.17, 7.33, 8.09], [-2.17, 1.39, 8.27], [-4.34, 2.65, 9.09], [-4.34, 5.54, 10.35], [-2.17, 6.88, 11.07], [-2.17, 1.02, 11.35], [-4.34, 3.16, 11.67], [-2.17, 4.48, 12.35], [-2.17, 7.33, 13.68], [-2.17, 0.61, 14.4], [-4.34, 2.76, 14.68], [-2.17, 4.92, 14.95], [-4.34, 6.23, 15.67], [-2.17, 1.05, 17.0], [-4.34, 2.36, 17.72], [-2.17, 4.52, 17.99], [-4.34, 6.68, 18.27], [-2.17, 7.99, 18.99], [-4.34, 2.81, 20.32], [-2.16, 4.13, 21.0], [-4.34, 6.26, 21.28], [-4.29, 0.41, 21.59], [-2.15, 1.76, 22.36], [-2.06, 4.6, 23.6], [-4.37, 5.99, 24.15], [-2.21, 7.9, 24.6], [-2.13, 2.21, 24.99], [-4.28, 3.65, 25.08], [-6.5, 3.81, 7.29], [-0.0, 5.14, 7.73], [-6.5, 7.33, 8.09], [-6.5, 1.39, 8.27], [-0.0, 2.65, 9.09], [-0.0, 5.54, 10.35], [-6.5, 6.88, 11.07], [-6.5, 1.02, 11.35], [-0.0, 3.16, 11.67], [-6.5, 4.48, 12.35], [-6.5, 7.33, 13.68], [-6.5, 0.61, 14.4], [0.0, 2.76, 14.68], [-6.5, 4.92, 14.95], [0.0, 6.23, 15.67], [-6.5, 1.05, 17.0], [0.0, 2.36, 17.72], [-6.5, 4.52, 17.99], [-0.0, 6.68, 18.27], [-6.5, 7.99, 18.99], [-0.0, 2.81, 20.32], [-6.53, 4.11, 21.02], [-0.01, 6.29, 21.34], [-0.02, 0.41, 21.56], [-6.49, 1.67, 22.27], [-6.59, 4.62, 23.61], [-0.04, 5.83, 24.54], [2.05, 7.93, 24.56], [-6.37, 2.13, 24.82], [0.17, 2.95, 26.06], [0.79, 3.77, 46.47], [-3.03, 0.59, 45.55], [-2.11, 2.6, 45.56], [-4.12, 4.48, 45.35], [-3.34, 6.48, 45.17], [-1.14, 6.9, 44.6], [-4.11, 1.6, 44.28], [-3.03, 3.39, 43.86], [-0.71, 3.73, 43.67], [-2.69, 5.41, 43.33], [-0.45, 5.76, 43.13], [-4.74, 3.44, 42.62], [-2.19, 2.12, 42.38], [-0.23, 2.7, 41.77], [0.72, 4.7, 41.59], [-1.34, 6.5, 41.36], [-5.82, 4.49, 41.22], [-3.85, 5.12, 40.58], [-1.33, 3.78, 40.4], [-0.17, 5.42, 39.76], [-3.33, 1.8, 39.64], [-5.3, 3.46, 39.37], [-3.03, 3.85, 39.24], [-1.88, 5.5, 38.61], [0.65, 4.15, 38.43], [-2.8, 0.79, 37.81], [-1.87, 2.78, 37.65], [-3.93, 4.57, 37.42], [-3.01, 6.55, 37.25], [-1.03, 7.21, 36.64], [-3.93, 1.85, 36.46], [-2.77, 3.5, 35.82], [-0.51, 3.89, 35.7], [-2.48, 5.55, 35.42], [-0.22, 5.94, 35.3], [-4.48, 3.57, 34.66], [-1.96, 2.23, 34.48], [0.02, 2.88, 33.87], [0.95, 4.87, 33.7], [-1.12, 6.65, 33.48], [-5.61, 4.63, 33.31], [-3.64, 5.28, 32.7], [-1.11, 3.94, 32.52], [0.03, 5.59, 31.88], [-3.1, 1.95, 31.71], [-5.07, 3.61, 31.48], [-2.8, 4.03, 31.36], [-1.69, 5.68, 30.71], [0.83, 4.38, 30.46], [-2.58, 0.93, 29.89], [-1.67, 2.92, 29.69], [-3.67, 4.66, 29.46], [-2.74, 6.7, 29.21], [-6.2, 3.23, 28.89], [-3.58, 1.83, 28.34], [-2.6, 3.72, 27.9], [-0.25, 3.99, 27.69], [-2.13, 5.66, 27.53], [0.1, 6.06, 27.38], [-4.38, 3.73, 26.97], [-2.46, 7.78, 46.47], [-6.28, 4.6, 45.55], [-5.36, 6.62, 45.56], [-0.86, 0.46, 45.35], [-0.09, 2.47, 45.17], [-6.56, 2.89, 44.6], [1.31, 5.61, 44.28], [-6.28, 7.41, 43.86], [-3.96, 7.75, 43.67], [-8.11, 1.4, 43.33], [-5.87, 1.75, 43.13], [0.68, 7.46, 42.62], [-5.44, 6.14, 42.38], [-3.48, 6.72, 41.77], [-4.7, 0.68, 41.59], [-6.76, 2.48, 41.36], [-2.57, 0.48, 41.22], [-0.6, 1.11, 40.58], [-4.58, 7.79, 40.4], [-5.59, 1.41, 39.76], [-6.58, 5.82, 39.64], [0.12, 7.47, 39.37], [-6.28, 7.86, 39.24], [-7.3, 1.48, 38.61], [-4.77, 0.14, 38.43], [-6.05, 4.81, 37.81], [-5.12, 6.8, 37.65], [-0.68, 0.55, 37.42], [0.24, 2.54, 37.25], [-6.45, 3.19, 36.64], [1.49, 5.86, 36.46], [-6.03, 7.51, 35.82], [-3.76, 7.91, 35.7], [-7.9, 1.53, 35.42], [-5.63, 1.92, 35.3], [0.94, 7.59, 34.66], [-5.21, 6.24, 34.48], [-3.23, 6.9, 33.87], [-4.47, 0.86, 33.7], [-6.54, 2.64, 33.48], [-2.36, 0.61, 33.31], [-0.38, 1.27, 32.7], [-4.36, 7.95, 32.52], [-5.37, 1.56, 31.86], [-6.37, 5.96, 31.74], [0.34, 7.63, 31.47], [-6.06, 8.02, 31.39], [-7.13, 1.64, 30.74], [-4.57, 0.35, 30.41], [-5.81, 4.95, 29.94], [-4.87, 6.89, 29.8], [-0.44, 0.64, 29.5], [0.44, 2.72, 29.34], [-0.69, 7.29, 28.73], [-6.8, 5.86, 28.42], [-5.77, 7.74, 28.04], [-3.66, 8.0, 27.75], [-7.72, 1.71, 27.57], [-5.47, 2.04, 27.52], [1.49, 7.53, 26.66]], "relaxed_positions_A": [[-2.17, 3.81, 7.29], [-4.34, 5.14, 7.73], [-2.17, 7.33, 8.09], [-2.17, 1.39, 8.27], [-4.34, 2.65, 9.09], [-4.34, 5.54, 10.35], [-2.17, 6.88, 11.07], [-2.17, 1.02, 11.35], [-4.34, 3.16, 11.67], [-2.17, 4.48, 12.35], [-2.17, 7.33, 13.68], [-2.17, 0.61, 14.4], [-4.34, 2.76, 14.68], [-2.17, 4.92, 14.95], [-4.34, 6.23, 15.67], [-2.17, 1.05, 17.0], [-4.34, 2.36, 17.72], [-2.17, 4.52, 17.99], [-4.34, 6.68, 18.27], [-2.17, 7.99, 18.99], [-4.34, 2.81, 20.32], [-2.15, 4.12, 21.04], [-4.34, 6.25, 21.3], [-4.29, 0.41, 21.6], [-2.15, 1.76, 22.37], [-2.08, 4.58, 23.64], [-4.36, 5.97, 24.19], [-2.21, 7.89, 24.57], [-2.13, 2.18, 25.06], [-4.3, 3.62, 25.11], [-6.5, 3.81, 7.29], [-0.0, 5.14, 7.73], [-6.5, 7.33, 8.09], [-6.5, 1.39, 8.27], [-0.0, 2.65, 9.09], [-0.0, 5.54, 10.35], [-6.5, 6.88, 11.07], [-6.5, 1.02, 11.35], [-0.0, 3.16, 11.67], [-6.5, 4.48, 12.35], [-6.5, 7.33, 13.68], [-6.5, 0.61, 14.4], [0.0, 2.76, 14.68], [-6.5, 4.92, 14.95], [0.0, 6.23, 15.67], [-6.5, 1.05, 17.0], [0.0, 2.36, 17.72], [-6.5, 4.52, 17.99], [0.0, 6.68, 18.27], [-6.5, 7.99, 18.99], [0.0, 2.81, 20.32], [-6.53, 4.1, 21.04], [-0.0, 6.28, 21.31], [-0.02, 0.41, 21.58], [-6.49, 1.67, 22.26], [-6.59, 4.6, 23.64], [-0.04, 5.79, 24.6], [2.06, 7.91, 24.57], [-6.37, 2.1, 24.84], [0.18, 2.98, 26.08], [0.78, 3.77, 46.5], [-3.03, 0.6, 45.59], [-2.11, 2.61, 45.59], [-4.12, 4.49, 45.39], [-3.34, 6.49, 45.21], [-1.15, 6.91, 44.64], [-4.11, 1.61, 44.32], [-3.03, 3.4, 43.9], [-0.71, 3.74, 43.7], [-2.7, 5.42, 43.37], [-0.45, 5.77, 43.17], [-4.74, 3.45, 42.65], [-2.19, 2.13, 42.42], [-0.23, 2.71, 41.81], [0.72, 4.71, 41.63], [-1.34, 6.51, 41.4], [-5.82, 4.5, 41.26], [-3.85, 5.13, 40.62], [-1.33, 3.79, 40.44], [-0.17, 5.43, 39.8], [-3.33, 1.81, 39.67], [-5.3, 3.47, 39.4], [-3.04, 3.86, 39.28], [-1.88, 5.51, 38.64], [0.64, 4.16, 38.46], [-2.8, 0.8, 37.85], [-1.87, 2.79, 37.68], [-3.94, 4.58, 37.45], [-3.01, 6.56, 37.29], [-1.04, 7.22, 36.67], [-3.93, 1.86, 36.5], [-2.78, 3.51, 35.86], [-0.51, 3.9, 35.73], [-2.48, 5.55, 35.46], [-0.22, 5.95, 35.34], [-4.48, 3.58, 34.7], [-1.96, 2.23, 34.52], [0.02, 2.89, 33.91], [0.94, 4.88, 33.74], [-1.12, 6.66, 33.51], [-5.61, 4.64, 33.35], [-3.64, 5.29, 32.73], [-1.11, 3.95, 32.55], [0.03, 5.6, 31.9], [-3.1, 1.97, 31.76], [-5.06, 3.62, 31.53], [-2.8, 4.04, 31.39], [-1.68, 5.68, 30.75], [0.85, 4.36, 30.54], [-2.58, 0.95, 29.93], [-1.66, 2.93, 29.73], [-3.68, 4.69, 29.51], [-2.74, 6.72, 29.25], [-6.2, 3.26, 28.92], [-3.62, 1.87, 28.45], [-2.61, 3.72, 27.93], [-0.23, 4.01, 27.73], [-2.11, 5.66, 27.59], [0.1, 6.07, 27.42], [-4.38, 3.73, 27.0], [-2.47, 7.79, 46.5], [-6.28, 4.61, 45.59], [-5.36, 6.63, 45.59], [-0.87, 0.47, 45.39], [-0.09, 2.48, 45.21], [-6.57, 2.9, 44.64], [1.31, 5.62, 44.32], [-6.29, 7.42, 43.9], [-3.96, 7.76, 43.7], [-8.11, 1.41, 43.37], [-5.87, 1.76, 43.17], [0.68, 7.47, 42.65], [-5.44, 6.15, 42.42], [-3.48, 6.73, 41.81], [-4.7, 0.69, 41.63], [-6.76, 2.49, 41.4], [-2.57, 0.49, 41.26], [-0.6, 1.12, 40.62], [-4.58, 7.8, 40.44], [-5.59, 1.42, 39.8], [-6.58, 5.83, 39.67], [0.12, 7.48, 39.4], [-6.29, 7.87, 39.28], [-7.3, 1.49, 38.64], [-4.78, 0.15, 38.46], [-6.05, 4.82, 37.85], [-5.13, 6.81, 37.68], [-0.68, 0.56, 37.45], [0.24, 2.55, 37.29], [-6.46, 3.2, 36.67], [1.49, 5.87, 36.5], [-6.03, 7.52, 35.86], [-3.76, 7.91, 35.73], [-7.9, 1.54, 35.46], [-5.64, 1.93, 35.34], [0.94, 7.6, 34.7], [-5.21, 6.25, 34.52], [-3.24, 6.91, 33.91], [-4.48, 0.86, 33.74], [-6.54, 2.65, 33.51], [-2.36, 0.62, 33.35], [-0.39, 1.28, 32.73], [-4.36, 7.96, 32.55], [-5.37, 1.56, 31.88], [-6.36, 5.97, 31.79], [0.35, 7.64, 31.52], [-6.06, 8.03, 31.42], [-7.11, 1.65, 30.77], [-4.55, 0.33, 30.49], [-5.81, 4.96, 29.98], [-4.87, 6.91, 29.85], [-0.44, 0.67, 29.55], [0.44, 2.73, 29.38], [-0.69, 7.33, 28.75], [-6.83, 5.91, 28.52], [-5.77, 7.75, 28.08], [-3.65, 8.02, 27.82], [-7.7, 1.72, 27.62], [-5.48, 2.06, 27.56], [1.52, 7.51, 26.7]], "largest_force_eV_per_A": 0.059}, "notes_on_the_results": {"warnings": ["HfO₂'s bare levels, and so the dipole, are those of its partly filled plane, and may be far from a real surface's. So may the line-up, where the crystals hardly bond."]}, "run_times": ["structure search with the learned potential PET-MAD and D3 (180 atoms): 289 s on 16 vCPUs (AMD EPYC).", "r²SCAN+rVV10 potentials and edges of a bulk crystal in our DFT code, 2 runs (5 to 12 atoms): 8 to 13 s each on 16 vCPUs (AMD EPYC).", "HSE06 band edges of a bulk crystal in our DFT code, 2 runs (5 to 12 atoms): 8 to 9 s each on 16 vCPUs (AMD EPYC).", "r²SCAN+rVV10 relaxation of a slab in our DFT code, 3 runs (60 to 180 atoms): 39 to 1,795 s each on 16 vCPUs (AMD EPYC, Intel Xeon).", "r²SCAN+rVV10 single point of a slab in our DFT code, 3 runs (60 to 180 atoms): 118 to 1,362 s each on 16 vCPUs (Intel Xeon)."]}